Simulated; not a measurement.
{"formula": "FrInBr3", "space_group": "P-3", "property": "Bader charges", "method": {"name": "r²SCAN+rVV10, with Bader's analysis of the density", "program": "our DFT code", "known_error": "In our tests on over 100 crystals, our DFT code's and VASP's mean charges of an element differed by 0.01 e in the median, and by about 0.3 e at most, in perchlorates, where our DFT code's match a calculation with all the electrons."}, "notes": ["A Bader charge is not an oxidation state: in a salt it's usually smaller, and in an alloy it also counts how the atoms share the space.", "Our own script averages the atoms' charges, and gives any maximum of the density on a bond between two like atoms of a non-metal or metalloid to those atoms.", "The values leave out spin–orbit coupling.", "The remaining notes are on the crystal's structure and ground state.", "Nearly all the compounds of Fr from which the hull is built are copies of like elements' compounds, so a missing competing phase is likelier than usual.", "The gap of a halide in r²SCAN+rVV10 is typically 25 to 35% too narrow, by our tests."], "structure": {"cell": {"a": 9.043, "c": 11.347}, "sites": [["Fr", "2c", 0, 0, 0.2039], ["Fr", "2d", "1/3", "2/3", 0.3718], ["In", "2d", "1/3", "2/3", 0.7517], ["In", "2d", "1/3", "2/3", 0.9938], ["Br", "6g", 0.0902, 0.4094, 0.107], ["Br", "6g", 0.1154, 0.3936, 0.6379]], "relaxed_in": "r²SCAN+rVV10", "starting_structure": "a guess, made by putting other elements into another crystal's structure, with its cell estimated from like compounds, by learned potentials and a fit to DFT's volumes"}, "values": {"mean_charges_e": {"Fr": 0.87, "In": 1.07, "Br": -0.64}, "mean_basin_volumes_Å3": {"Fr": 44.0, "In": 22.0, "Br": 42.2}}, "ground_state": {"method": "r²SCAN+rVV10", "program": "our DFT code", "energy_above_hull_meV_per_atom": 15, "magnetic_order": "none"}, "notes_on_the_results": {"notes": ["The basins leave out 4% of the cell, where the density is under 0.001 electrons per bohr³.", "The remaining notes are on the crystal's structure and ground state.", "Another structure of this formula, one built by analogy with a form of CsInBr₃, in space group Fm-3m, lies 5 meV per atom below the crystal."]}, "run_times": {"this_property": ["Our DFT code, r²SCAN+rVV10 single point with Bader charges (20 atoms, 4×4×4 k-mesh): 47 s on 16 vCPUs (Intel Xeon)."]}}